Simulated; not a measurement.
{"series": "Ordered monolayers: R–SO₃H → RSO₃* + H*; bare Cu₂O(111); 4.84 molecules per nm²", "what_changes": "the tail", "about": "These values are gathered from the members' own records, and the series may have further members that aren't given here. A pair of members is compared in the methods that have both. The methods disagree on it if two put it in opposite orders, each by more than any stated margin, and it's otherwise too close to tell if one is within that margin. Signs are counted likewise. A percentage is null where the mean size is within the margin. Agreement between methods doesn't show that they're right.", "quantities": [{"quantity": "the energy of the equation, per molecule, in eV", "methods_and_checks": ["Plane-wave PAW DFT in VASP 6.6.1, at 0 K with no vibrations. rev-vdW-DF2 relaxed the structures, and r²SCAN+rVV10, optB88-vdW and BEEF-vdW are single points on those. These calculations missed our marks against measured monolayers, as their changes of work function are off by 69 to 87%, mostly too negative, and their energies are unchecked. A second, harder search of 55 random layers found a packing over 0.1 eV lower for 3 of them, by up to 0.3 eV (16%). It moved their changes of work function, which depend strongly on the packing, by about 0.14 eV (12%) on average, and by up to 1.6 eV."], "members": [{"member": "R = butyl", "note": "Not every molecule has a bond to the face, going by distances. Protons moved as it relaxed. In each cell the molecules have given 2 to the face, where by the equation they give 3. The values are of the relaxed structure. One of the face's Cu has moved by 0.9 Å under the layer, and the values include that change of the face.", "rev-vdW-DF2": -1.83, "r²SCAN+rVV10": -2.04, "optB88-vdW": -2.11, "BEEF-vdW": -1.52}, {"member": "R = phenyl", "note": "Not every molecule has a bond to the face, going by distances. Protons moved as it relaxed. In each cell the molecules have given 2 to the face, where by the equation they give 3. The values are of the relaxed structure. One of the face's Cu has moved by 1.3 Å under the layer, and the values include that change of the face.", "rev-vdW-DF2": -1.79, "r²SCAN+rVV10": -1.98, "optB88-vdW": -2.06, "BEEF-vdW": -1.55}, {"member": "R = octyl", "note": "Not every molecule has a bond to the face, going by distances. Protons moved as it relaxed. In each cell the molecules have given 2 to the face, where by the equation they give 3. The values are of the relaxed structure. One of the face's Cu has moved by 1.7 Å under the layer, and the values include that change of the face.", "rev-vdW-DF2": -2.13, "r²SCAN+rVV10": -2.3, "optB88-vdW": -2.54, "BEEF-vdW": -1.88}, {"member": "R = dodecyl", "note": "Not every molecule has a bond to the face, going by distances. Protons moved as it relaxed. In each cell the molecules have given 2 to the face, where by the equation they give 3. The values are of the relaxed structure. One of the face's Cu has moved by 1.2 Å under the layer, and the values include that change of the face.", "rev-vdW-DF2": -2.48, "r²SCAN+rVV10": -2.67, "optB88-vdW": -3.03, "BEEF-vdW": -1.97}, {"member": "R = octadecyl", "note": "Not every molecule has a bond to the face, going by distances. Protons moved as it relaxed. In each cell the molecules have given 2 to the face, where by the equation they give 3. The values are of the relaxed structure. One of the face's Cu has moved by 0.8 Å under the layer, and the values include that change of the face.", "rev-vdW-DF2": -2.99, "r²SCAN+rVV10": -3.2, "optB88-vdW": -3.77, "BEEF-vdW": -2.39}], "agreement": {"margin": 0.1, "all methods": {"on_each_member's_sign": {"agree": 5, "disagree": 0}, "on_each_pair's_order": {"agree": 8, "disagree": 0, "too_close_to_tell": 2}}, "r²SCAN+rVV10 against rev-vdW-DF2": {"on_each_member's_sign": {"agree": 5, "disagree": 0}, "on_each_pair's_order": {"agree": 9, "disagree": 0, "too_close_to_tell": 1}, "mean_difference": -0.194, "mean_absolute_difference_as_percent_of_the_mean_size": 8.6, "mean_absolute_difference_in_changes_between_members_as_percent_of_their_mean_size": 3.3}, "optB88-vdW against rev-vdW-DF2": {"on_each_member's_sign": {"agree": 5, "disagree": 0}, "on_each_pair's_order": {"agree": 9, "disagree": 0, "too_close_to_tell": 1}, "mean_difference": -0.458, "mean_absolute_difference_as_percent_of_the_mean_size": 20.4, "mean_absolute_difference_in_changes_between_members_as_percent_of_their_mean_size": 42.3}, "BEEF-vdW against rev-vdW-DF2": {"on_each_member's_sign": {"agree": 5, "disagree": 0}, "on_each_pair's_order": {"agree": 8, "disagree": 0, "too_close_to_tell": 2}, "mean_difference": 0.382, "mean_absolute_difference_as_percent_of_the_mean_size": 17.0, "mean_absolute_difference_in_changes_between_members_as_percent_of_their_mean_size": 32.1}}}, {"quantity": "the change of work function, in eV", "methods_and_checks": ["Plane-wave PAW DFT in VASP 6.6.1, at 0 K with no vibrations. rev-vdW-DF2 relaxed the structures, and r²SCAN+rVV10, optB88-vdW and BEEF-vdW are single points on those. These calculations missed our marks against measured monolayers, as their changes of work function are off by 69 to 87%, mostly too negative, and their energies are unchecked. A second, harder search of 55 random layers found a packing over 0.1 eV lower for 3 of them, by up to 0.3 eV (16%). It moved their changes of work function, which depend strongly on the packing, by about 0.14 eV (12%) on average, and by up to 1.6 eV."], "members": [{"member": "R = butyl", "note": "Not every molecule has a bond to the face, going by distances. Protons moved as it relaxed. In each cell the molecules have given 2 to the face, where by the equation they give 3. The values are of the relaxed structure. One of the face's Cu has moved by 0.9 Å under the layer, and the values include that change of the face.", "rev-vdW-DF2": -1.43, "r²SCAN+rVV10": -1.46, "optB88-vdW": -1.44, "BEEF-vdW": -1.29}, {"member": "R = phenyl", "note": "Not every molecule has a bond to the face, going by distances. Protons moved as it relaxed. In each cell the molecules have given 2 to the face, where by the equation they give 3. The values are of the relaxed structure. One of the face's Cu has moved by 1.3 Å under the layer, and the values include that change of the face.", "rev-vdW-DF2": 0.41, "r²SCAN+rVV10": 0.44, "optB88-vdW": 0.41, "BEEF-vdW": 0.54}, {"member": "R = octyl", "note": "Not every molecule has a bond to the face, going by distances. Protons moved as it relaxed. In each cell the molecules have given 2 to the face, where by the equation they give 3. The values are of the relaxed structure. One of the face's Cu has moved by 1.7 Å under the layer, and the values include that change of the face.", "rev-vdW-DF2": -0.52, "r²SCAN+rVV10": -0.51, "optB88-vdW": -0.52, "BEEF-vdW": -0.37}, {"member": "R = dodecyl", "note": "Not every molecule has a bond to the face, going by distances. Protons moved as it relaxed. In each cell the molecules have given 2 to the face, where by the equation they give 3. The values are of the relaxed structure. One of the face's Cu has moved by 1.2 Å under the layer, and the values include that change of the face.", "rev-vdW-DF2": -0.34, "r²SCAN+rVV10": -0.33, "optB88-vdW": -0.34, "BEEF-vdW": -0.19}, {"member": "R = octadecyl", "note": "Not every molecule has a bond to the face, going by distances. Protons moved as it relaxed. In each cell the molecules have given 2 to the face, where by the equation they give 3. The values are of the relaxed structure. One of the face's Cu has moved by 0.8 Å under the layer, and the values include that change of the face.", "rev-vdW-DF2": -1.43, "r²SCAN+rVV10": -1.45, "optB88-vdW": -1.43, "BEEF-vdW": -1.29}], "agreement": {"margin": 0.3, "all methods": {"on_each_member's_sign": {"agree": 4, "disagree": 0, "too_close_to_tell": 1}, "on_each_pair's_order": {"agree": 8, "disagree": 0, "too_close_to_tell": 2}}, "r²SCAN+rVV10 against rev-vdW-DF2": {"on_each_member's_sign": {"agree": 5, "disagree": 0}, "on_each_pair's_order": {"agree": 8, "disagree": 0, "too_close_to_tell": 2}, "mean_difference": 0.0, "mean_absolute_difference_as_percent_of_the_mean_size": 2.4, "mean_absolute_difference_in_changes_between_members_as_percent_of_their_mean_size": 3.1}, "optB88-vdW against rev-vdW-DF2": {"on_each_member's_sign": {"agree": 5, "disagree": 0}, "on_each_pair's_order": {"agree": 8, "disagree": 0, "too_close_to_tell": 2}, "mean_difference": -0.002, "mean_absolute_difference_as_percent_of_the_mean_size": 0.2, "mean_absolute_difference_in_changes_between_members_as_percent_of_their_mean_size": 0.4}, "BEEF-vdW against rev-vdW-DF2": {"on_each_member's_sign": {"agree": 4, "disagree": 0, "too_close_to_tell": 1}, "on_each_pair's_order": {"agree": 8, "disagree": 0, "too_close_to_tell": 2}, "mean_difference": 0.142, "mean_absolute_difference_as_percent_of_the_mean_size": 17.2, "mean_absolute_difference_in_changes_between_members_as_percent_of_their_mean_size": 1.0}}}]}